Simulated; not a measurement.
{"property": "segregation of a dopant, solute or vacancy to a planar fault", "host": "AlAs", "host_structure": "zinc-blende", "fault": "antiphase boundary on (1 1 0)", "guest": "interstitial He, neutral", "series": ["Interstitials at the antiphase boundary on (1 1 0) in zinc-blende AlAs"], "definition": "A segregation energy is that of the cell with the guest at a site, less that with it at the reference, 9.1 Å from the fault's middle. A negative one means that the fault binds the guest. The two elements change places across the boundary, so that as built like atoms bond, as many of each. As the clean fault relaxed, its two sides moved 0.4 Å sideways from the ideal structure's. The record is for this charge alone, which needn't be the stable one.", "method": "r²SCAN, with plane waves and PAW, in a fixed periodic cell of 216 sites, in which the faults lie 18 Å apart and the guest 11.4 Å from its images. The learned potential PET-MAD, which knows no charge, relaxed 36 starts, in the empty spheres and bonds near the fault and far from it. r²SCAN relaxed every atom from 10 starts, among them the potential's lowest forms, shaken and without symmetry. The plane waves faded out smoothly about a cutoff of 390 eV, with Gaussian smearing of 0.01 eV, and energies are taken to zero width. The k-mesh was 2×2×1, shifted off Γ. The DFT code's search for lower electronic states ran on each final structure, and included magnetic ones. HSE06 and PBEsol repeated the main sites as single points on r²SCAN's structures, at 300 and 300 eV. The structures were scaled by 0.999 for PBEsol, which brings the pure host to that functional's own volume. There is no spin–orbit coupling, and no vibration or temperature. Neighbours are listed out to 3.00 Å, or to 1.22 times the nearest one's distance if that is more.", "known_errors": "No segregation energy has been checked against a measurement. Wider or longer cells moved ten guests' energies by 0.003 eV (3%) on average, and at most by 0.019. A search with about three times the starts, and harder shakes, changed one of 32 cases drawn at random by over 0.01 eV: an interstitial H, by 0.08. None of those guests had a lone pair.", "segregation_energy_on_the_lowest_site_found_in_the_fault's_own_layers_eV": {"r2SCAN": -0.03, "HSE06": -0.031, "PBEsol": -0.03}, "agreement": "The methods agree on the sign. They span 0.001, or 3% of their mean size.", "sites": [{"height_ang": 0.96, "segregation_energy_eV": {"r2SCAN": 0.126}, "r2SCAN": {"neighbours_ang": "1 Al at 2.355, 2 As at 2.539, 1 As at 2.619, 1 Al at 2.822, 2 As at 2.870, 2 Al at 2.907, 1 Al at 2.919", "gap_on_a_mesh_that_misses_the_band_edges_eV": 1.57}}, {"height_ang": 1.01, "segregation_energy_eV": {"r2SCAN": -0.03, "HSE06": -0.031, "PBEsol": -0.03}, "r2SCAN": {"neighbours_ang": "1 Al at 2.453, 2 Al at 2.510, 1 As at 2.672, 1 As at 2.829, 1 As at 2.865, 2 Al at 2.867, 2 As at 2.896", "gap_on_a_mesh_that_misses_the_band_edges_eV": 1.58}}, {"height_ang": 3.03, "segregation_energy_eV": {"r2SCAN": -0.016}, "r2SCAN": {"neighbours_ang": "2 Al at 2.515, 1 Al at 2.533, 1 Al at 2.605, 2 As at 2.814, 1 As at 2.842, 3 As at 2.859", "gap_on_a_mesh_that_misses_the_band_edges_eV": 1.57}}, {"height_ang": 5.08, "segregation_energy_eV": {"r2SCAN": 0.003}, "r2SCAN": {"neighbours_ang": "1 Al at 2.493, 3 Al at 2.507, 2 As at 2.833, 1 As at 2.844, 2 As at 2.849, 1 As at 2.854", "gap_on_a_mesh_that_misses_the_band_edges_eV": 1.57}}, {"height_ang": -7.07, "segregation_energy_eV": {"r2SCAN": 0.242}, "r2SCAN": {"neighbours_ang": "4 As at 2.517, 3 Al at 2.839, 2 Al at 2.854, 1 Al at 2.862", "gap_on_a_mesh_that_misses_the_band_edges_eV": 1.57}}, {"height_ang": 9.09, "role": "the reference", "stands_at_eV": 0.0, "r2SCAN": {"neighbours_ang": "3 Al at 2.506, 1 Al at 2.509, 5 As at 2.844, 1 As at 2.854", "gap_on_a_mesh_that_misses_the_band_edges_eV": 1.57}}], "relaxation_volume_at_the_reference_from_the_cell's_pressure_r2SCAN_ang3": 3.9, "clean_fault_r2SCAN": {"energy_mJ_per_m2": 978, "expansion_along_the_normal_ang": 0.1, "volume_for_each_site_ang3": 23.02}, "perfect_crystal_r2SCAN": {"space_group": "F-43m (216)", "unstrained_cell_to_which_the_indices_refer": {"a_ang": 5.679, "b_ang": 5.679, "c_ang": 5.679, "alpha": 90.0, "beta": 90.0, "gamma": 90.0}, "bulk_modulus_at_fixed_shape_and_sites_GPa": 76, "unstrained_gap_eV": 1.81}, "structures_r2SCAN": {"about": "The atoms are those nearest the guest, in Å from it, with z along the fault's normal.", "cell_ang": [[0.0, 11.358, 0.0], [-12.047, 0.0, 0.0], [0.0, 0.0, 36.341]], "at_a_height_of_1.01_ang": ["He 0.000 0.000 0.000", "Al 0.000 1.305 2.077", "Al 2.058 -1.435 -0.029", "Al -2.058 -1.435 -0.029", "As 0.000 1.645 -2.106", "As 0.000 2.828 0.073", "As 0.000 -2.864 0.060", "Al -2.031 0.175 -2.015", "Al 2.031 0.175 -2.016", "As -2.010 -0.127 2.081", "As 2.010 -0.128 2.081"], "at_the_reference": ["He 0.000 0.000 0.000", "Al -2.043 -1.449 0.000", "Al 2.043 -1.449 0.000", "Al 0.000 1.440 -2.053", "Al 0.000 1.442 2.054", "As -2.014 -0.004 -2.009", "As -2.014 -0.004 2.008", "As 2.014 -0.004 2.008", "As 0.000 2.845 0.000", "As 2.014 -0.004 -2.008", "As 0.000 -2.854 0.000"]}, "run_times": ["r²SCAN relaxation of the perfect crystal, in the DFT code (2 atoms): 7 s on 8 vCPUs (AMD EPYC).", "a search of a boundary's structures on the learned potential PET-MAD (36 atoms): 32 s on 16 vCPUs (AMD EPYC).", "r²SCAN relaxation of a fault, with single points of it and of the perfect crystal, in the DFT code (36 atoms): 266 s on 16 vCPUs (AMD EPYC).", "a search of a guest's sites and forms on the learned potential PET-MAD (216 atoms): 176 s on 16 vCPUs (AMD EPYC).", "r²SCAN runs of the wide cell without a guest, in the DFT code, 2 runs (216 atoms): 22 to 139 s each on 16 vCPUs (AMD EPYC).", "r²SCAN relaxation and single point of a guest at one site, in the DFT code, 10 runs (217 atoms): 317 to 793 s each on 16 vCPUs (AMD EPYC, Intel Xeon, Intel Xeon 6975P-C).", "HSE06 single points on r²SCAN's structures, in the DFT code (217 atoms): 43 s on one H100.", "PBEsol search for the perfect crystal's volume, in the DFT code (2 atoms): 4 s on 8 vCPUs (AMD EPYC).", "PBEsol single points on r²SCAN's structures, in the DFT code, 2 runs (217 atoms): 158 to 469 s each on 16 vCPUs (Intel Xeon)."]}